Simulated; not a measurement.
{"property": "nucleation of a metal on a surface: a small cluster, flat against heaped", "metal": "Al", "atoms": 6, "substrate": "TiN(111), with a full layer of O in the places of the next N", "series": ["Al clusters on TiN(111), with a full layer of O in the places of the next N, by the number of atoms", "Clusters of 6 atoms on TiN(111), with a full layer of O in the places of the next N, by the metal", "Clusters of 6 Al atoms, by the substrate"], "slab": "The slab was cut from the bulk crystal, with 7 atomic layers, of which 4 are Ti. The lowest 3 are held at the bulk's places. A held layer of O covers its back. Its cell has 108 atoms. The full, ordered layer is an idealised ending.", "method": "Plane-wave PAW DFT, with a dipole correction, a 3×3 k-mesh and 0.15 eV of Gaussian smearing, from which the energies are extrapolated to none. r²SCAN+rVV10 (cutoff 570 eV) chose the structures. RPBE (510 eV) and PBEsol (510 eV) relaxed those again wherever they give a value, with no wider search. All are on r²SCAN+rVV10's lattice. In the DFT code each final energy had a search for lower electronic states with collinear spins, which doesn't try every magnetic order. There is no spin–orbit, zero-point or thermal term, and no vibrations were calculated. The free atom is in each method's lowest state, which needn't be the real atom's.", "search": "The learned potentials PET-MAD-S v1.6.0 and PET-OMat-S v1.0.0 (with D3) and a third one relaxed 490 random, grown and altered starts, and any that split or came within 4.3 Å of its periodic image was dropped. r²SCAN+rVV10 at 450 eV on a 2×2 k-mesh shifted off Γ began to relax 20 of their low structures, and went on with 5, of which 3 had the full settings. A potential also chose some of the relaxations' steps, but every structure here ends on DFT's own forces (at most 0.06 eV/Å, or 0.08 in the other relaxed methods).", "definitions": "A cluster is heaped if an atom sits on top of others, or stands over 1.2 Å above one and clearly further from the slab, so an upright one counts. Any other is called flat, and can be tilted, puckered or even three-dimensional. Either may be a saddle. One under which a bond of the slab has parted counts apart, as reacted. Reactions, alloying and defects weren't searched for. But for their difference, the energies are of the lower of flat and heaped, and a positive binding is a gain.", "known_errors": "This method missed our own marks against measurements. In r²SCAN+rVV10, dimers' binding on metals had a median error of 47% (0.09 eV; always guessing the measured median gives 34%), too strong in 6 of 14, with the right sign in 10 of 11 changes over 0.1 eV. Lone atoms' binding, nearly all on metals, had a median error of 26% (0.53 eV; always guessing the measured median gives 15%), too strong in 21 of 26, with the right sign in 48 of 62 changes over 0.1 eV. Whether the flat cluster of six is the lower gave the observed wetting in 50 of 59 pairs, and wrongly said 'wets' in 9 and 'does not wet' in 0, while guessing that metals alone are wetted gets 50. No nitride, silica or passivated face was among these. A search of twice the effort from another seed, on 25 random pairs of this sort, ended over 0.1 eV lower for 8 of 129 structures and as much higher for 1 (by at most 1.2 eV, or 11% of that one's binding against free atoms). It found 6 forms that the first hadn't, and missed 3. With a denser mesh (and a metal one layer thicker) or a wider sheet, the binding per atom of 12 clusters of four against free atoms moved by at most 0.09 eV (2%). Heaped less flat moved by at most 0.11 eV (10% of its mean size), but for one case whose new search missed the lowest heap, by 2.0 eV.", "doubts": ["Some of these results are doubtful; see the notes after them."], "note": "Its flat form's atoms differ in height by 1.2 Å, so that form isn't a level layer.", "energies_eV": {"heaped less flat, for the whole cluster (positive if flat is lower)": {"r²SCAN+rVV10": -0.11, "RPBE": -0.28, "PBEsol": 0.07}, "binding per atom, against lone adatoms": {"r²SCAN+rVV10": -0.26, "RPBE": -0.16, "PBEsol": -0.21}, "binding of the last atom, against a lone adatom": {"r²SCAN+rVV10": -0.44, "RPBE": -0.32, "PBEsol": -0.44}, "energy per atom over the bulk metal": {"r²SCAN+rVV10": 0.27, "RPBE": 0.32, "PBEsol": 0.28}, "binding per atom, against free atoms": {"r²SCAN+rVV10": 3.47, "RPBE": 2.84, "PBEsol": 3.53}, "binding against two clusters, of 4 and 2 atoms": {"r²SCAN+rVV10": -0.63, "RPBE": -0.56, "PBEsol": -0.75}, "binding against two clusters, of 3 and 3 atoms": {"r²SCAN+rVV10": -0.04, "RPBE": -0.07, "PBEsol": -0.44}}, "agreement_on_the_sign": {"heaped less flat, for the whole cluster (positive if flat is lower)": "the methods disagree", "binding per atom, against lone adatoms": "all 3 methods agree"}, "structures_in_r²SCAN+rVV10": {"surface_cell_ang": [[10.35, 0.0], [-5.17, 8.96]], "flat": {"shape": "three-dimensional", "raised_atoms": 0, "distances_between_neighbours_ang": [2.46, 2.53, 2.53, 2.58, 2.58], "each_atom's_nearest_in_the_slab_ang": ["O 1.82, O 1.82, O 2.02", "O 1.83, O 1.84", "O 1.86, O 1.91", "O 1.86, O 1.91", "O 2.27", "O 1.83, O 1.84"], "heights_over_the_clean_slab's_highest_atom_but_H_ang": [1.22, 1.35, 1.58, 1.58, 2.46, 1.35], "largest_move_of_a_slab_atom_but_H_ang": 0.34, "atoms'_Hirshfeld_moments_muB": [0.0, 0.0, 0.0, 0.0, 0.0, 0.0], "moment_of_the_cell_muB": 0.0, "work_function_eV": 3.69, "binding_within_the_cluster_lifted_off_and_frozen_eV": 8.65, "binding_of_that_frozen_cluster_to_the_slab_eV": 12.05, "distance_to_its_periodic_image_ang": 4.8, "atoms_from_its_middle_ang": ["Al 2.40 0.00 -0.37", "Al -0.62 4.71 -0.24", "Al -0.73 -2.15 -0.01", "Al -0.73 2.15 -0.01", "Al 0.28 0.00 0.87", "Al -0.62 -4.71 -0.24"], "nearest_slab_atoms_ang": ["O 3.05 -1.37 -1.38", "O 3.05 1.36 -1.38", "O 0.37 5.82 -1.31", "O 0.37 -5.82 -1.31", "O -2.00 4.56 -1.43", "O -2.00 -4.56 -1.43", "O -1.93 1.60 -1.31", "O -1.93 -1.60 -1.31", "O 0.38 2.95 -1.35", "O 0.38 -2.96 -1.35", "O 0.65 0.00 -1.36", "Ti 4.05 0.00 -2.62", "Ti -1.26 -6.07 -2.62", "Ti -1.26 6.07 -2.62", "Ti -1.25 3.00 -2.68", "Ti -1.25 -3.01 -2.68", "Ti 1.36 -1.54 -2.63", "Ti 1.36 1.53 -2.63", "Ti 1.39 -4.45 -2.55", "Ti 1.39 4.45 -2.55", "Ti -1.22 0.00 -2.54", "N 2.23 0.00 -3.75"]}, "heaped": {"shape": "three-dimensional", "raised_atoms": 2, "distances_between_neighbours_ang": [2.6, 2.6, 2.62, 2.62, 2.65, 2.98, 3.13], "each_atom's_nearest_in_the_slab_ang": ["O 1.86, O 1.87, O 1.99", "O 1.84, O 1.86, O 2.05", "O 1.86, O 1.87, O 1.99", "O 1.84, O 1.86, O 2.05", "O 2.69", "O 3.45"], "heights_over_the_clean_slab's_highest_atom_but_H_ang": [1.3, 1.29, 1.3, 1.29, 2.81, 3.24], "largest_move_of_a_slab_atom_but_H_ang": 0.39, "bader_charge_e": 6.42, "atoms'_Hirshfeld_moments_muB": [0.0, 0.0, 0.0, 0.0, 0.1, 0.6], "moment_of_the_cell_muB": 1.0, "work_function_eV": 4.2, "binding_within_the_cluster_lifted_off_and_frozen_eV": 9.54, "binding_of_that_frozen_cluster_to_the_slab_eV": 11.27, "distance_to_its_periodic_image_ang": 5.4, "atoms_from_its_middle_ang": ["Al 2.40 -1.49 -0.57", "Al -2.56 -1.56 -0.58", "Al 2.40 1.49 -0.57", "Al -2.56 1.56 -0.58", "Al -1.15 0.00 0.94", "Al 1.47 0.00 1.37"], "nearest_slab_atoms_ang": ["O -1.79 2.83 -1.66", "O -1.79 -2.83 -1.66", "O 0.96 -1.48 -1.75", "O 0.96 1.48 -1.75", "O -4.10 -1.49 -1.62", "O -4.10 1.49 -1.62", "O 3.31 2.76 -1.58", "O 3.31 -2.76 -1.58", "O 3.27 0.00 -1.57", "O -1.79 0.00 -1.67", "Ti 1.69 3.05 -2.87", "Ti 1.69 -3.05 -2.87", "Ti -3.49 3.04 -2.86", "Ti -3.49 -3.04 -2.86", "Ti -0.78 -1.49 -2.90", "Ti -0.78 1.49 -2.90", "Ti 1.69 0.00 -3.00", "Ti -3.48 0.00 -2.94", "Ti 4.37 1.51 -2.83", "Ti 4.37 -1.51 -2.83"]}}, "lone_adatom": {"binding_against_the_free_atom_eV": {"r²SCAN+rVV10": 3.73, "RPBE": 3.01, "PBEsol": 3.74}, "in_r²SCAN+rVV10": {"each_atom's_nearest_in_the_slab_ang": ["O 1.86, O 1.86, O 1.86"], "heights_over_the_clean_slab's_highest_atom_but_H_ang": [1.17], "largest_move_of_a_slab_atom_but_H_ang": 0.23, "bader_charge_e": 1.81, "atoms'_Hirshfeld_moments_muB": [0.7], "moment_of_the_cell_muB": 0.9, "work_function_eV": 5.03}}, "free_atom's_unpaired_electrons": {"r²SCAN+rVV10": 1.0, "RPBE": 1.0, "PBEsol": 1.0}, "bulk_metal_cohesive_energy_eV": {"r²SCAN+rVV10": 3.74, "RPBE": 3.16, "PBEsol": 3.81}, "clean_slab_in_r²SCAN+rVV10": {"work_function_eV": 5.64}, "other_runs": "Those of the lone adatom, the clean slab and the other references are in this pair's record of two atoms, and each smaller cluster's in its own.", "notes_on_the_results": {"doubts": ["With 4, 5 and 6 Al a learned potential gave a lower structure that came too near its periodic image, such as an endless chain, so a larger cell may hold a lower and longer shape."]}, "run_times": ["relaxations with a learned potential, and not DFT, 5 runs (114 atoms): 1 to 24 s each on one shared H100.", "search for a cluster's structures on the learned potential PET-MAD-S v1.6.0 (114 atoms): 558 s on 8 vCPUs (AMD EPYC).", "search for a cluster's structures on the learned potential PET-OMat-S v1.0.0 (114 atoms): 417 s on 8 vCPUs (AMD EPYC).", "r²SCAN+rVV10 points of a first look at a cluster, in the DFT code, 8 runs (114 atoms): 78 to 172 s each on 8 vCPUs (AMD EPYC, AMD EPYC 9755).", "r²SCAN+rVV10 points of a first look at a cluster (first steps chosen on PET-MAD-S v1.6.0, corrected to them), in the DFT code, 6 runs (114 atoms): 83 to 179 s each on 8 vCPUs (AMD EPYC, AMD EPYC 9755, Intel Xeon).", "r²SCAN+rVV10 points of a first look at a cluster (first steps chosen on PET-OMat-S v1.0.0, corrected to them), in the DFT code, 6 runs (114 atoms): 87 to 263 s each on 8 vCPUs (AMD EPYC, AMD EPYC 9755, Intel Xeon).", "r²SCAN+rVV10 points that relax a cluster (first steps chosen on PET-OMat-S v1.0.0, corrected to them), in the DFT code (114 atoms): 299 s on 8 vCPUs (Intel Xeon).", "r²SCAN+rVV10 points that relax a cluster, with the search for lower states, in the DFT code, 3 runs (114 atoms): 625 to 1,032 s each on 32 vCPUs (AMD EPYC, Intel Xeon).", "RPBE points that relax a cluster, with the search for lower states, in the DFT code, 2 runs (114 atoms): 236 to 739 s each on 32 vCPUs (AMD EPYC).", "PBEsol points that relax a cluster, with the search for lower states, in the DFT code, 2 runs (114 atoms): 283 to 614 s each on 32 vCPUs (Intel Xeon).", "r²SCAN+rVV10 single points of a cluster lifted off its slab, with the search for lower states, in the DFT code, 2 runs (6 atoms): 274 to 341 s each on 8 vCPUs (AMD EPYC 9755)."]}